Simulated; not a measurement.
{"formula": "Sr4In3Si", "space_group": "Pmm2", "property": "magnetic ground state among collinear orders", "method": {"name": "r²SCAN", "program": "dft", "known_error": "On metals with no moment on V to Ni or in an f shell in our tests, it told rightly whether a magnet has a net moment or is an antiferromagnet in 4 of 7, gave moments to 7 of 18 that have no magnetic order, and made weak magnets' moments several times too large. Its competing phases and elements may have used any of our builds. Put on one zero, their energies agreed within 0.13 meV per atom in nine of ten, but about one magnetic run in fifty ended in another state."}, "notes": ["The moments are spins alone, and a site's is that within a sphere whose radius is about 0.4 of its atom's shortest bond.", "A label such as In1 counts that element's sites, in the structure's order."], "caution": "Some of these results are doubtful; see the notes after them.", "structure": {"cell": {"a": 4.643, "b": 4.738, "c": 12.385}, "sites": [["Sr", "1a", 0, 0, 0], ["Sr", "1b", 0, 0.5, 0.4895], ["Sr", "1c", 0.5, 0, 0.2657], ["Sr", "1d", 0.5, 0.5, 0.7917], ["In", "1a", 0, 0, 0.7111], ["In", "1b", 0, 0.5, 0.1991], ["In", "1c", 0.5, 0, 0.5639], ["Si", "1d", 0.5, 0.5, 0.0663]], "relaxed_in": "r²SCAN", "starting_structure": "a guess, made by putting other elements into a known structure and scaling its cell"}, "values": {"magnetic_order": "antiferromagnetic", "kind_of_order_is_decided_in_this_method": true, "net_moment_μB_per_formula_unit": 0.0, "site_moments_μB": {"In1": [0.1, -0.1], "In3": [0.1, -0.1]}, "list_of_orders": [{"order": "the ground state's order", "energy_meV_per_magnetic_atom": -17.4}, {"order": "no moments", "energy_meV_per_magnetic_atom": 0}]}, "ground_state": {"method": "r²SCAN", "program": "dft", "energy_above_hull_meV_per_atom": 27}, "notes_on_the_results": {"notes": ["By their coarse meshes of k-points, the list's energies can be several meV off.", "Spins are opposed in all of the In1–In3 pairs at 2.95 Å. The spins form alternating (210) layers, 2.1 Å apart. Only some starts reach its moments, and DFT often gives such a metal moments that the real one lacks, so this one's may not be real.", "This is the lowest state found from seven collinear starts. The list's distances and energies, per magnetic atom, are from rougher runs with fewer k-points, on the structure relaxed from parallel spins. With the two compared states relaxed and with the full k-points, this state lies 24 meV per magnetic atom below the state without moments. The atoms that count as magnetic here are 2/3 of the In."]}}